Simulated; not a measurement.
{"material": "F-43m TiPtGe(110) on F-43m SiC(110)", "family": "junctions of semiconductors and insulators", "design": {"substrate": "SiC", "film": "TiPtGe", "fit": 1}, "method": "One abrupt interface between two stoichiometric slabs in vacuum, at 0 K, with the film strained to the substrate. Indices are on the axes of each space group's standard setting. Each crystal was relaxed beforehand in r²SCAN+rVV10 in VASP. The learned potential PET-MAD ranked its faces and endings, and with D3 chose the arrangement, and but for magnetic metals and some other magnets set the film's thinning and inner displacements and each slab's far face, which DFT holds as they are. r²SCAN+rVV10 in our DFT code (PAW, 480 eV, dipole correction) relaxed up to 6 Å on each side of the interface, and the same atoms of each slab alone, for up to three pairs of endings. The values are those of the pair with the highest work of separation less the cost of its two cuts, which is the potential's less what the bare slabs gain in DFT. Band edges are those of the unstrained bulk crystals in HSE06, plus any spin–orbit shift from r²SCAN in VASP, lined up by the atoms' potentials in each slab's middle, and followed to the interface along any field there.", "check_against_measurements": {"summary": "The valence offsets were compared with published measurements on 103 pairs, whatever face was measured, and the conduction offsets on 40, many of them derived from measured gaps. They were 0.91 and 0.93 eV off (root mean square). Half of the valence offsets were within 0.38 eV, but 19 missed by over 1 eV, and the worst by 3.9 eV. Sorted afterwards, those with a face that is said to be made neutral by a partly filled plane, or with a warning of a field, did no better than predicting no change, and those with a gap of over 6 eV were about 1.2 eV off. The work and the dipole are unchecked. About a fifth of the library was added after this comparison: most of its magnets, ordered alloys and semimetals, every crystal of over 24 atoms, and those with Pr, Nd or a noble gas.", "properties": {"valence offset": {"bar": "missed, with a mean error in a change of 0.92 eV, against a bar of 0.35 and 1.76 for predicting no change", "least_change_taken_as_resolved": "0.95 eV"}, "conduction offset": {"bar": "missed, with a mean error in a change of 0.70 eV, against a bar of 0.35 and 1.42 for predicting no change", "least_change_taken_as_resolved": "0.95 eV"}}}, "known_limit": "Our DFT code often warns that a k-mesh, which is shifted off Γ, lacks the crystal's symmetry. For 107 bulk crystals with that warning, the HSE06 gaps were within 0.1 eV of VASP's. Its effect on the slabs is untested.", "warnings": ["Nothing tests how far the two crystals would react in time, or whether this interface could be grown. Other faces, endings or oxygen contents can give very different values."], "caution": "Some of these results are doubtful; see the notes after them.", "substrate": {"formula": "SiC", "space_group": "F-43m", "lattice_lengths_A": [4.35, 4.35, 4.35], "face": "(110)", "cells_in_the_ending": 1, "outer_planes_before_relaxing": "SiC, SiC at 1.5 Å", "on_the_relaxed_bare_face": "each element's outermost atom lies at a depth of 0.0 Å for C and 0.2 Å for Si", "hse06_gap_eV": 2.22, "r2scan_rvv10_gap_without_spin_orbit_coupling_eV": 1.68, "spin_orbit_coupling_included": false, "bare_ionisation_energy_eV": 6.72, "bare_electron_affinity_eV": 4.49}, "film": {"formula": "TiPtGe", "space_group": "F-43m", "lattice_lengths_A": [5.937, 5.937, 5.937], "face": "(110)", "cells_in_the_ending": 1, "outer_planes_before_relaxing": "TiPtGe, TiPtGe at 2.1 Å", "on_the_relaxed_bare_face": "each element's outermost atom lies at a depth of 0.0 Å for Ti, 0.1 Å for Ge and 0.1 Å for Pt", "note": "The lattice lengths are the unstrained crystal's, and the bare levels the strained film's.", "hse06_gap_eV": 1.5, "r2scan_rvv10_gap_without_spin_orbit_coupling_eV": 1.1, "spin_orbit_coupling_included": true, "bare_ionisation_energy_eV": 4.84, "bare_electron_affinity_eV": 3.34}, "fit": "1 cell of TiPtGe(110) on 2 of SiC(110), with [1-10] along [001], in 26.8 Å² and 81 atoms; the film is strained by +3.6% and +3.6% in the plane and −3.3% along its normal", "values": {"valence_offset_eV": 1.2, "conduction_offset_eV": 0.48, "work_of_separation_J_per_m2": 3.27, "shortest_distance_across_A": 2.06, "interface_dipole_eV": -0.67, "alignment": "staggered (type II), with the lower conduction edge in SiC and the higher valence edge in TiPtGe"}, "standard_errors": {}, "definitions": {"valence_offset_eV": "The film's valence edge less the substrate's.", "conduction_offset_eV": "The film's conduction edge less the substrate's.", "work_of_separation_J_per_m2": "The energy to part the interface into two relaxed slabs, with the film still strained.", "shortest_distance_across_A": "The shortest distance between an atom of the substrate and one of the film.", "interface_dipole_eV": "How far joining raises the film's levels against the substrate's, from where a common vacuum level puts them."}, "search": ["the learned potential PET-MAD, with D3's dispersion, relaxed 32 placings, and has a work of separation of 3.34 J/m² for this one", "SiC ends, before relaxing and in one cell of its face, in SiC, SiC at 1.5 Å", "TiPtGe ends, before relaxing and in one cell of its face, in TiPtGe, TiPtGe at 2.1 Å"], "other_endings": [], "bonding": "shortest distance across 2.06 Å (Ge–C, the film's atom first); contacts within 1.17 times their covalent radii and 0.7 Å of both atoms' shortest: Ge–C 3.7 per nm² at 2.06 Å, Ti–C 3.7 per nm² at 2.07 Å, Pt–Si 3.7 per nm² at 2.37 Å", "structure": {"cell_A": [[0.0, 4.35, 0.0], [-6.152, 0.0, 0.0], [0.0, 0.0, 53.76]], "symbols": "Si C Si C Si C Si C Si C Si C Si C Si C Si C Si C Si C Si C Si C Si C Si C Si C Si C Si C Si C Si C Si C Si C Si C Si C Ti Pt Ge Ti Pt Ge Ti Pt Ge Ti Pt Ge Ti Pt Ge Ti Pt Ge Ti Pt Ge Ti Pt Ge Ti Pt Ge Ti Pt Ge Ti Pt Ge", "substrate_atoms": 48, "positions_from_the_learned_potential_A": [[-1.54, 1.95, 7.6], [-3.08, 1.13, 7.36], [-3.08, 0.0, 8.83], [-1.54, 3.29, 8.86], [-1.54, 2.17, 10.44], [-3.08, 1.08, 10.41], [-3.08, 0.0, 11.95], [-1.54, 3.27, 11.95], [-1.54, 2.18, 13.49], [-3.08, 1.09, 13.49], [-3.08, 0.0, 15.03], [-1.54, 3.26, 15.03], [-1.54, 2.18, 16.56], [-3.08, 1.09, 16.56], [-3.08, 0.0, 18.1], [-1.54, 3.26, 18.1], [-1.54, 2.18, 19.64], [-3.07, 1.09, 19.64], [-3.07, 4.34, 21.16], [-1.54, 3.26, 21.19], [-1.54, 2.18, 22.75], [-3.07, 1.1, 22.69], [-3.11, 4.32, 24.16], [-1.56, 3.31, 24.26], [-4.62, 1.95, 7.6], [-0.0, 1.13, 7.36], [-0.0, 0.0, 8.83], [-4.62, 3.29, 8.86], [-4.62, 2.17, 10.44], [-0.0, 1.08, 10.41], [-0.0, 0.0, 11.95], [-4.62, 3.27, 11.95], [-4.61, 2.18, 13.49], [0.0, 1.09, 13.49], [-6.15, 0.0, 15.03], [-4.61, 3.26, 15.03], [-4.61, 2.18, 16.56], [-6.15, 1.09, 16.56], [-6.15, 0.0, 18.1], [-4.61, 3.26, 18.1], [-4.61, 2.17, 19.63], [-0.0, 1.09, 19.64], [-0.0, 4.35, 21.17], [-4.62, 3.27, 21.16], [-4.61, 2.16, 22.68], [-0.0, 1.11, 22.7], [-6.13, 4.33, 24.2], [-4.6, 3.24, 24.15], [-4.45, 2.87, 46.4], [-5.84, 0.7, 46.35], [-1.04, 2.87, 46.4], [-1.3, 0.69, 44.49], [-2.78, 2.86, 44.49], [-4.22, 0.69, 44.44], [-4.33, 2.86, 42.46], [-5.84, 0.68, 42.47], [-1.18, 2.86, 42.45], [-1.27, 0.68, 40.44], [-2.77, 2.86, 40.44], [-4.26, 0.68, 40.44], [-4.34, 2.86, 38.41], [-5.85, 0.68, 38.41], [-1.19, 2.86, 38.41], [-1.27, 0.68, 36.38], [-2.77, 2.86, 36.38], [-4.26, 0.68, 36.38], [-4.34, 2.86, 34.34], [-5.85, 0.68, 34.35], [-1.19, 2.86, 34.34], [-1.27, 0.68, 32.31], [-2.77, 2.86, 32.31], [-4.26, 0.68, 32.31], [-4.32, 2.86, 30.28], [-5.85, 0.68, 30.31], [-1.19, 2.86, 30.29], [-1.3, 0.69, 28.28], [-2.75, 2.87, 28.22], [-4.23, 0.71, 28.34], [-4.46, 2.92, 26.18], [-5.83, 0.75, 26.4], [-1.16, 2.81, 26.23]], "relaxed_positions_A": [[-1.54, 1.95, 7.6], [-3.08, 1.13, 7.36], [-3.08, 0.0, 8.83], [-1.54, 3.29, 8.86], [-1.54, 2.17, 10.44], [-3.08, 1.08, 10.41], [-3.08, 0.0, 11.95], [-1.54, 3.27, 11.95], [-1.54, 2.18, 13.49], [-3.08, 1.09, 13.49], [-3.08, 0.0, 15.03], [-1.54, 3.26, 15.03], [-1.54, 2.18, 16.56], [-3.08, 1.09, 16.56], [-3.08, 0.0, 18.1], [-1.54, 3.26, 18.1], [-1.54, 2.17, 19.65], [-3.08, 1.09, 19.64], [-3.08, 4.34, 21.18], [-1.54, 3.26, 21.2], [-1.55, 2.18, 22.75], [-3.08, 1.11, 22.71], [-3.14, 4.32, 24.19], [-1.56, 3.33, 24.26], [-4.62, 1.95, 7.6], [-0.0, 1.13, 7.36], [-0.0, 0.0, 8.83], [-4.62, 3.29, 8.86], [-4.62, 2.17, 10.44], [-0.0, 1.08, 10.41], [-0.0, 0.0, 11.95], [-4.62, 3.27, 11.95], [-4.61, 2.18, 13.49], [0.0, 1.09, 13.49], [-6.15, 0.0, 15.03], [-4.61, 3.26, 15.03], [-4.61, 2.18, 16.56], [-6.15, 1.09, 16.56], [-6.15, 0.0, 18.1], [-4.61, 3.26, 18.1], [-4.62, 2.18, 19.64], [-0.0, 1.09, 19.64], [-0.01, 4.35, 21.18], [-4.62, 3.26, 21.17], [-4.62, 2.16, 22.69], [-0.01, 1.1, 22.71], [-6.12, 4.33, 24.21], [-4.6, 3.22, 24.16], [-4.42, 2.89, 46.43], [-5.8, 0.72, 46.37], [-1.0, 2.89, 46.43], [-1.26, 0.71, 44.51], [-2.74, 2.88, 44.52], [-4.19, 0.71, 44.46], [-4.3, 2.88, 42.49], [-5.8, 0.7, 42.49], [-1.14, 2.88, 42.48], [-1.23, 0.7, 40.46], [-2.73, 2.88, 40.46], [-4.23, 0.7, 40.46], [-4.31, 2.87, 38.43], [-5.81, 0.7, 38.43], [-1.15, 2.87, 38.43], [-1.23, 0.7, 36.4], [-2.73, 2.88, 36.4], [-4.23, 0.7, 36.4], [-4.31, 2.87, 34.37], [-5.81, 0.7, 34.37], [-1.15, 2.87, 34.37], [-1.23, 0.7, 32.34], [-2.73, 2.88, 32.34], [-4.23, 0.7, 32.34], [-4.29, 2.88, 30.29], [-5.81, 0.7, 30.33], [-1.14, 2.88, 30.31], [-1.25, 0.71, 28.29], [-2.71, 2.89, 28.23], [-4.17, 0.71, 28.34], [-4.46, 2.91, 26.2], [-5.78, 0.77, 26.42], [-1.16, 2.8, 26.21]], "largest_force_eV_per_A": 0.026}, "notes_on_the_results": {"warnings": ["Alone, the slab of TiPtGe has states deep in its gap, as a face that isn't fully reconstructed does. Its bare levels, the dipole and the work may therefore be far from a real surface's, and so may the line-up where the crystals hardly bond.", "The joined cell has next to no gap in r²SCAN, so the offsets depend on how the states there are filled."]}, "run_times": ["structure search with the learned potential PET-MAD and D3 (81 atoms): 275 s on 16 vCPUs (AMD EPYC).", "r²SCAN+rVV10 potentials and edges of a bulk crystal in our DFT code, 2 runs (2 to 3 atoms): 5 to 6 s each on 16 vCPUs (AMD EPYC, Intel Xeon).", "HSE06 band edges of a bulk crystal in our DFT code, 2 runs (2 to 3 atoms): 8 s each on 16 vCPUs (AMD EPYC, Intel Xeon).", "r²SCAN+rVV10 relaxation of a slab in our DFT code, 3 runs (33 to 81 atoms): 25 to 265 s each on 16 vCPUs (AMD EPYC, Intel Xeon).", "r²SCAN+rVV10 single point of a slab in our DFT code, 3 runs (33 to 81 atoms): 13 to 113 s each on 16 vCPUs (AMD EPYC, Intel Xeon)."]}